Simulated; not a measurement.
{"subject": "Diffusion of H as an interstitial along the coincidence interface of tetragonal MoSi2(110) with β-Si3N4(0001)", "series": ["Interstitials diffusing along the coincidence interface of tetragonal MoSi2(110) with β-Si3N4(0001), in which the moving element changes", "Diffusion of H as an interstitial along interfaces of MoSi2 (C11b), in which the liner or cap changes"], "method": "Plane-wave PAW r²SCAN, at a cutoff of 510 eV, with no spin–orbit coupling, zero-point energy, tunnelling or entropy. The periodic cell has 110 sites and one defect, 7.8 Å from its images. Its size is fixed, as are the atoms at its second interface, 13.6 Å away through the MoSi2 and 12.1 Å on the other side. The perfect crystal's cell has 81 sites, and meshes that are about as dense. The perfect crystal's lowest form was also relaxed in r²SCAN in a cell of 432 sites. That changes its lowest energy by -0.05 eV in r²SCAN, -0.05 eV in PBEsol and -0.05 eV in RPBE, and the segregation energies count from there. The perfect crystal's barriers are still the smaller cell's. A learned potential proposed the defect's forms and the hops between them, some of several atoms at once, from 4.5 Å into the MoSi2, where heights are negative, to 1.0 Å beyond the interface. The guest wasn't tried on the sites of the Si3N4 or inside that, where it may lie lower. An optimiser of ours then relaxed on r²SCAN's forces the forms that might be lowest, and the forms and saddles of the lowest routes, aiming at 0.03 eV/Å, on 6 k-points and with a Gaussian smearing of 0.25 eV. Those runs had no spin. For some lesser hop it found only a path that stays under the route's top, and no saddle. Hops in which atoms pass from site to site in a ring round the cell, or that take an antisite about half its width from the rest of the defect, were left out. Each relaxed hop was traced from end to end, in steps that move no atom by more than about 0.7 Å, so a short one may have no points but its ends and its top. No frequencies were calculated. Each energy is a single point on 42 k-points, with a search for lower electronic states, extrapolated from a smearing of 0.15 eV. There the program solves a few k-points and interpolates to the rest, and the search's trials take a coarser mesh. The other methods are such single points on r²SCAN's deciding structures, on 42 k-points, scaled to their own volume of MoSi2: PBEsol (480 eV, lengths × 0.9978) and RPBE (480 eV, lengths × 1.0101). Lengths, charges and moments are r²SCAN's. A route is a chain of hops that carries H on without end, at least partly along the named direction, and its migration barrier is its highest point over that defect's lowest form. Each migration barrier counts from the lowest state in its own cell, so where the interface binds the mover it can have a higher one than the crystal and still carry more.", "known_errors": "In random cases without a gap, a second search, twice as hard and on another potential, changed the easiest direction's value by 0.03 eV on average (2% of the mean value), and by over 0.1 eV in 4 of 32, and the other direction's by 0.02 eV on average (1% of the mean value), and by over 0.1 eV in 3 of 32. In tests, mostly of metals' grain boundaries, a new search in a cell of about twice the area changed the easiest direction's value by 0.15 eV on average (8% of the mean value), and by over 0.1 eV in 7 of 12, and the other direction's by 0.13 eV on average (6% of the mean value), and by over 0.1 eV in 3 of 11. One ordered boundary or interface at 0 K isn't a real one, which is more disordered and has many routes. In MoSi2 and WSi2 a defect's energy can converge slowly with the cell's size. So a weak binding's sign may differ at a lower coverage. ", "lab_check": "This sort missed its lab check, of activation energies along wires' interfaces. Differences between liners or caps were off by 0.39 eV, or 128% of their measured size. Real liners and caps are often amorphous, and ours are crystals.", "clean_interface": {"method": "r²SCAN", "surface_cells_of_wire_and_partner": [3, 1], "angle_between_their_shortest_lattice_vectors_deg": 29.9, "wire_strain_percent": 0, "partner_principal_strains_percent": [3.1, 2.8], "wire_thickness_A": 13.6, "partner_thickness_A": 12.1, "wire_atoms_in_a_full_layer": 9, "wire_atoms_added_at_the_interface": 0, "wires_outer_layers": [{"atoms": 9, "spacing_from_the_partners_first_layer_A": 2.05}], "pairs_across_the_interface": {"Mo-N": {"shortest_A": 2.8}, "Mo-Si": {"shortest_A": 2.46, "within_3.18_A": {"pairs_per_nm2": 5.6, "mean_A": 2.51}}, "Si-N": {"shortest_A": 1.77, "within_2.18_A": {"pairs_per_nm2": 7.5, "mean_A": 1.89}}, "Si-Si": {"shortest_A": 2.51, "within_2.66_A": {"pairs_per_nm2": 7.5, "mean_A": 2.57}}}, "work_of_parting_one_layer_within_the_wire_J_m2": 3.57, "found_by": "learned potentials' searches over translations and the number of the wire's formula units, with the lowest forms relaxed in r²SCAN. The orientation and termination were chosen, and the interface was kept sharp."}, "doubts": ["Some of these results are doubtful; see the notes after them."], "in_the_perfect_crystal": [{"defect": "H as an interstitial", "searched": {"PET-MAD": {"starts": 34, "forms": 4, "paths": 106}, "r²SCAN": {"forms": 1, "paths": 2, "further_tops_looked_at": 9}}, "forms": [{"form": "A", "H": {"neighbours_A": {"Si": [1.8, 1.8], "Mo": [1.84, 1.84]}, "next_atom_beyond_those_A": 2.38, "Voronoi_volume_A3": 7.6, "Bader_charge_e": -0.62}, "over_the_lowest_form_eV": {"r²SCAN": 0.0}}], "main_hops": [{"hop": 1, "between_forms": ["A", "A"], "atoms_that_move_A": [["H", 3.2]], "H_at_the_top": {"neighbours_A": {"Si": [1.63, 1.63], "Mo": [1.71]}, "next_atom_beyond_those_A": 2.46, "Voronoi_volume_A3": 8.3, "Bader_charge_e": -0.8}, "top_over_its_two_ends_eV": {"r²SCAN": [0.36, 0.36]}, "top_over_the_lowest_form_eV": {"r²SCAN": 0.36}}], "lowest_route_in_any_direction": {"hops_in_a_repeat": 1, "repeat_A": 3.2, "highest_hop": 1, "migration_barrier_eV": {"r²SCAN": 0.36, "PBEsol": 0.42, "RPBE": 0.36}}}], "at_the_interface": [{"defect": "H as an interstitial", "searched": {"PET-MAD": {"starts": 213, "forms": 64, "paths": 524}, "r²SCAN": {"forms": 17, "paths": 5, "further_tops_looked_at": 76}}, "forms": [{"form": "A", "H": {"height_A": 1.03, "neighbours_A": {"N": [1.02]}, "next_atom_beyond_those_A": 2.25, "Voronoi_volume_A3": 13.7, "Bader_charge_e": 0.38}, "atoms_between_sites": ["H", "Si"], "host_atoms_well_off_their_sites": 1, "over_the_lowest_form_eV": {"r²SCAN": 0.0}}, {"form": "B", "H": {"height_A": 0.32, "neighbours_A": {"Si": [1.66], "Mo": [1.72]}, "next_atom_beyond_those_A": 2.3, "Voronoi_volume_A3": 10.2, "Bader_charge_e": -0.58}, "over_the_lowest_form_eV": {"r²SCAN": 0.28}}, {"form": "C", "H": {"height_A": 0.66, "neighbours_A": {"N": [1.03]}, "next_atom_beyond_those_A": 2.21, "Voronoi_volume_A3": 10.4, "Bader_charge_e": 0.37}, "over_the_lowest_form_eV": {"r²SCAN": 0.31}}, {"form": "D", "H": {"height_A": 1.01, "neighbours_A": {"N": [1.03]}, "next_atom_beyond_those_A": 2.21, "Voronoi_volume_A3": 12.9, "Bader_charge_e": 0.36}, "over_the_lowest_form_eV": {"r²SCAN": 0.36}}, {"form": "E", "H": {"height_A": 1.02, "neighbours_A": {"N": [1.03]}, "next_atom_beyond_those_A": 2.21, "Voronoi_volume_A3": 12.9, "Bader_charge_e": 0.36}, "over_the_lowest_form_eV": {"r²SCAN": 0.36}}, {"form": "F", "H": {"height_A": 0.37, "neighbours_A": {"Si": [1.64], "Mo": [1.72]}, "next_atom_beyond_those_A": 2.29, "Voronoi_volume_A3": 10.3, "Bader_charge_e": -0.62}, "over_the_lowest_form_eV": {"r²SCAN": 0.47}}, {"form": "G", "H": {"height_A": -1.78, "neighbours_A": {"Mo": [1.75], "Si": [1.78, 1.8]}, "next_atom_beyond_those_A": 2.52, "Voronoi_volume_A3": 9.9, "Bader_charge_e": -0.56}, "over_the_lowest_form_eV": {"r²SCAN": 0.94}}], "main_hops": [{"hop": 1, "between_forms": ["E", "F"], "atoms_that_move_A": [["H", 2.24], ["Si", 0.81]], "H_at_the_top": {"height_A": 0.23, "neighbours_A": {"N": [1.49]}, "next_atom_beyond_those_A": 1.94, "Voronoi_volume_A3": 11.4, "Bader_charge_e": -0.06}, "top_over_its_two_ends_eV": {"r²SCAN": [0.81, 0.71]}, "top_over_the_lowest_form_eV": {"r²SCAN": 1.17}}, {"hop": 2, "between_forms": ["C", "B"], "atoms_that_move_A": [["H", 1.51]], "H_at_the_top": {"height_A": 0.34, "neighbours_A": {"N": [1.46]}, "next_atom_beyond_those_A": 2.0, "Voronoi_volume_A3": 9.6, "Bader_charge_e": 0.04}, "top_over_its_two_ends_eV": {"r²SCAN": [0.87, 0.9]}, "top_over_the_lowest_form_eV": {"r²SCAN": 1.18}}, {"hop": 3, "between_forms": ["G", "B"], "atoms_that_move_A": [["H", 3.84]], "H_at_the_top": {"height_A": -0.92, "neighbours_A": {"Si": [1.68, 1.75]}, "next_atom_beyond_those_A": 2.21, "Voronoi_volume_A3": 11.1, "Bader_charge_e": -0.62}, "top_over_its_two_ends_eV": {"r²SCAN": [0.32, 0.98]}, "top_over_the_lowest_form_eV": {"r²SCAN": 1.26}}], "lowest_route_along_[-111]": {"hops_in_a_repeat": 6, "repeat_A": {"[-111]": 6.76, "the normal to [-111]": 3.92}, "highest_hop": 3, "migration_barrier_eV": {"r²SCAN": 1.26, "PBEsol": 1.45, "RPBE": 1.38}}, "lowest_route_along_the_normal_to_[-111]": {"hops_in_a_repeat": 6, "repeat_A": {"[-111]": 6.76, "the normal to [-111]": 3.92}, "highest_hop": 3, "migration_barrier_eV": {"r²SCAN": 1.26, "PBEsol": 1.45, "RPBE": 1.38}}}], "result": {"in the perfect crystal": {"migration_barrier_eV": {"r²SCAN": 0.36, "PBEsol": 0.42, "RPBE": 0.36}}, "along [-111]": {"migration_barrier_eV": {"r²SCAN": 1.26, "PBEsol": 1.45, "RPBE": 1.38}}, "along the normal to [-111]": {"migration_barrier_eV": {"r²SCAN": 1.26, "PBEsol": 1.45, "RPBE": 1.38}}, "segregation_energy_eV_negative_if_bound": {"r²SCAN": -1.77, "PBEsol": -1.79, "RPBE": -1.81}, "easiest_top_over_the_lowest_state_in_the_perfect_crystal_eV": {"r²SCAN": -0.51, "PBEsol": -0.34, "RPBE": -0.42}, "easiest_direction_less_the_perfect_crystal_eV": {"r²SCAN": 0.9, "PBEsol": 1.02, "RPBE": 1.02}, "agreement": "The methods agree on the sign. In r²SCAN, PBEsol and RPBE the migration barrier is higher along the interface. They span 0.12 eV, or 12% of the largest.", "with_the_segregation_energy_counted": {"about": "That difference plus the segregation energy is the change in the activation energy of the flux that this defect carries, while it's dilute and in equilibrium with the perfect crystal. A strongly bound one soon fills its sites, and then gains less. Another defect may carry more.", "easiest_direction_less_the_perfect_crystal_eV": {"r²SCAN": -0.87, "PBEsol": -0.76, "RPBE": -0.78}, "agreement": "The methods agree on the sign. In r²SCAN, PBEsol and RPBE that flux has a lower activation energy along the interface. They span 0.11 eV, or 13% of the largest."}, "log10_rates": {"about": "The common logarithm of (kT/h) exp(−E/kT), per second, with that migration barrier as E. The prefactor is assumed, and entropies and correlation are left out, so it may be off by a few powers of ten. It's for a defect that is already there.", "at_100_C": {"easiest direction": {"r²SCAN": -4.1, "PBEsol": -6.7, "RPBE": -5.7, "spread": 2.6}, "perfect crystal": {"r²SCAN": 8.0, "PBEsol": 7.2, "RPBE": 8.0, "spread": 0.8}}, "at_400_C": {"easiest direction": {"r²SCAN": 3.7, "PBEsol": 2.3, "RPBE": 2.8, "spread": 1.4}, "perfect crystal": {"r²SCAN": 10.5, "PBEsol": 10.0, "RPBE": 10.5, "spread": 0.5}}}}, "structures": {"of": "H as an interstitial, at the interface, relaxed in r²SCAN", "cell_A": [[6.7653, 3.9183, 0.0], [-6.7868, 3.9183, 0.0], [-1.0811, -1.0037, 25.6823]], "interface_at_z_A": 12.84, "symbols": "Mo Si Si Mo Si Si Mo Si Si Si Si Si N N N N Si Si Si N N N N Mo Si Si Mo Si Si Mo Si Si Mo Si Si Mo Si Si Mo Si Si Mo Si Si Mo Si Si Mo Si Si Mo Si Si Mo Si Si Mo Si Si Mo Si Si Mo Si Si Mo Si Si Si Si Si N N N N Si Si Si N N N N Si Si Si N N N N Si Si Si N N N N Si Si Si N N N N Si Si Si N N N N H", "lowest_form_A": [[5.3, 3.44, 0.5], [0.76, 0.9, 0.51], [-2.58, 1.0, 25.52], [-3.77, 3.5, 0.37], [-1.41, 4.76, 0.24], [1.74, 1.27, 25.55], [0.75, 3.45, 0.59], [3.09, 4.74, 0.55], [0.94, 5.97, 0.06], [1.09, 5.27, 22.54], [1.5, 2.25, 22.48], [3.91, 4.12, 22.48], [2.17, 3.88, 22.61], [-4.62, 2.76, 22.4], [-0.24, 2.46, 22.42], [4.63, 2.5, 22.41], [-1.15, 2.48, 23.9], [-1.73, 5.63, 23.9], [-4.08, 3.58, 23.82], [-2.33, 3.89, 23.9], [-2.3, 1.15, 23.78], [0.05, 5.4, 23.95], [2.05, 1.28, 23.81], [-0.36, 5.39, 2.7], [-4.87, 2.8, 2.64], [-0.36, 0.16, 2.65], [-2.61, 1.49, 2.73], [-0.37, 2.78, 2.7], [-2.62, 4.09, 2.56], [1.91, 1.47, 2.72], [4.17, 2.77, 2.65], [1.91, 4.09, 2.7], [0.79, 3.42, 4.95], [3.06, 4.74, 4.91], [0.78, 6.03, 4.92], [5.31, 3.42, 4.94], [0.81, 0.81, 4.9], [-1.47, 2.12, 4.94], [-3.72, 3.43, 4.93], [-1.46, 4.74, 4.9], [3.06, 2.11, 4.93], [1.94, 1.46, 7.16], [4.2, 2.77, 7.18], [1.92, 4.07, 7.21], [-0.32, 5.38, 7.17], [-4.84, 2.76, 7.18], [-0.32, 0.14, 7.2], [-2.57, 1.45, 7.16], [-0.31, 2.77, 7.19], [-2.58, 4.06, 7.2], [-3.68, 3.4, 9.38], [-1.42, 4.72, 9.49], [3.09, 2.09, 9.44], [0.82, 3.42, 9.41], [3.06, 4.7, 9.44], [0.8, 6.01, 9.55], [5.34, 3.4, 9.4], [0.84, 0.8, 9.43], [-1.42, 2.11, 9.43], [-2.58, 1.39, 11.54], [-0.45, 2.64, 12.23], [-2.59, 4.01, 11.62], [1.98, 1.42, 11.55], [4.13, 2.73, 12.04], [1.92, 4.01, 11.79], [-0.36, 5.41, 11.76], [-4.73, 2.85, 12.13], [-0.26, 0.19, 11.57], [0.82, 5.19, 13.92], [1.53, 2.18, 13.85], [3.44, 5.06, 13.83], [2.06, 3.92, 13.86], [-4.62, 2.53, 14.03], [-0.19, 2.48, 13.98], [5.0, 2.4, 13.65], [-1.28, 2.49, 15.28], [-1.7, 5.46, 15.23], [-4.14, 3.65, 15.3], [-2.4, 3.87, 15.14], [-2.4, 1.12, 15.31], [0.01, 5.28, 15.42], [1.97, 1.35, 15.32], [1.09, 5.3, 16.78], [1.44, 2.25, 16.73], [3.89, 4.08, 16.69], [2.13, 3.88, 16.68], [-4.66, 2.83, 16.75], [-0.32, 2.43, 16.74], [-2.17, 6.38, 16.66], [-1.33, 2.44, 18.16], [-1.67, 5.51, 18.13], [-4.14, 3.69, 18.16], [-2.37, 3.88, 18.12], [-2.35, 0.99, 18.14], [0.1, 5.33, 18.2], [1.92, 1.39, 18.17], [1.1, 5.31, 19.64], [1.44, 2.26, 19.6], [3.92, 4.07, 19.59], [2.15, 3.88, 19.62], [-4.64, 2.84, 19.59], [-0.33, 2.43, 19.58], [4.65, 2.45, 19.57], [-1.3, 2.45, 21.03], [-1.65, 5.51, 21.02], [-4.12, 3.68, 21.01], [-2.36, 3.88, 21.06], [-2.34, 1.01, 21.01], [0.11, 5.31, 21.07], [1.95, 1.39, 21.02], [5.45, 3.3, 13.87]], "top_of_the_easiest_route_A": [[5.3, 3.44, 0.5], [0.76, 0.9, 0.51], [-2.58, 1.0, 25.52], [-3.77, 3.5, 0.37], [-1.41, 4.76, 0.24], [1.74, 1.27, 25.55], [0.75, 3.45, 0.59], [3.09, 4.74, 0.55], [0.94, 5.97, 0.06], [1.09, 5.27, 22.54], [1.5, 2.25, 22.48], [3.91, 4.12, 22.48], [2.17, 3.88, 22.61], [-4.62, 2.76, 22.4], [-0.24, 2.46, 22.42], [4.63, 2.5, 22.41], [-1.15, 2.48, 23.9], [-1.73, 5.63, 23.9], [-4.08, 3.58, 23.82], [-2.33, 3.89, 23.9], [-2.3, 1.15, 23.78], [0.05, 5.4, 23.95], [2.05, 1.28, 23.81], [-0.35, 5.38, 2.7], [-4.86, 2.78, 2.64], [-0.36, 0.16, 2.64], [-2.61, 1.48, 2.72], [-0.36, 2.77, 2.69], [-2.62, 4.08, 2.56], [1.92, 1.46, 2.72], [4.17, 2.76, 2.65], [1.92, 4.08, 2.69], [0.8, 3.41, 4.94], [3.06, 4.72, 4.9], [0.78, 6.02, 4.9], [5.31, 3.41, 4.93], [0.82, 0.8, 4.9], [-1.46, 2.1, 4.93], [-3.71, 3.41, 4.93], [-1.46, 4.72, 4.89], [3.06, 2.1, 4.92], [1.95, 1.44, 7.15], [4.21, 2.74, 7.16], [1.93, 4.04, 7.21], [-0.31, 5.36, 7.16], [-4.82, 2.74, 7.17], [-0.31, 0.12, 7.18], [-2.56, 1.42, 7.16], [-0.29, 2.75, 7.18], [-2.58, 4.04, 7.18], [-3.66, 3.38, 9.36], [-1.38, 4.7, 9.43], [3.09, 2.07, 9.44], [0.83, 3.38, 9.41], [3.06, 4.69, 9.44], [0.82, 5.98, 9.52], [5.34, 3.36, 9.39], [0.87, 0.75, 9.39], [-1.42, 2.08, 9.41], [-2.58, 1.38, 11.54], [-0.41, 2.71, 12.22], [-2.48, 4.01, 11.55], [1.96, 1.33, 11.56], [4.17, 2.6, 11.93], [1.97, 3.96, 11.86], [-0.32, 5.41, 11.73], [-4.28, 2.84, 12.44], [-0.41, 0.35, 11.47], [0.98, 5.21, 13.97], [1.53, 2.16, 13.88], [4.0, 4.27, 13.81], [2.18, 3.87, 13.84], [-4.79, 2.71, 14.07], [-0.19, 2.51, 13.97], [4.74, 2.59, 13.72], [-1.3, 2.52, 15.27], [-1.71, 5.53, 15.18], [-4.15, 3.67, 15.33], [-2.41, 3.9, 15.13], [-2.32, 1.08, 15.32], [0.02, 5.26, 15.38], [1.97, 1.37, 15.36], [1.08, 5.32, 16.77], [1.43, 2.28, 16.74], [3.91, 4.09, 16.71], [2.14, 3.9, 16.69], [-4.66, 2.84, 16.77], [-0.33, 2.46, 16.74], [-2.16, 6.39, 16.67], [-1.33, 2.46, 18.16], [-1.67, 5.52, 18.12], [-4.14, 3.71, 18.17], [-2.38, 3.89, 18.13], [-2.35, 1.01, 18.16], [0.1, 5.34, 18.2], [1.92, 1.41, 18.18], [1.1, 5.32, 19.63], [1.44, 2.27, 19.61], [3.92, 4.08, 19.6], [2.15, 3.89, 19.63], [-4.64, 2.85, 19.6], [-0.33, 2.44, 19.59], [4.65, 2.46, 19.57], [-1.3, 2.45, 21.03], [-1.65, 5.51, 21.01], [-4.12, 3.69, 21.02], [-2.36, 3.88, 21.07], [-2.34, 1.02, 21.02], [0.11, 5.32, 21.07], [1.95, 1.39, 21.03], [0.89, 7.25, 11.92]]}, "notes_on_the_results": {"doubts": ["For H as an interstitial, at the interface: its lowest form also has Si of the clean cell over 0.7 Å from any site, as when the guest pushes an atom aside or takes its place, or the other material flexes. The relaxed hops of its routes don't pass that form, so its barriers assume equilibrium between the forms, and leaving it may take more."]}, "run_times": ["search for forms and paths on the learned potential PET-MAD, 2 runs (111 atoms): 3 to 4,810 s each on 16 vCPUs (AMD EPYC).", "r²SCAN relaxations of forms, paths and saddles in the DFT code, 37 runs (82 to 111 atoms): 32 to 2,940 s each on 8 vCPUs (AMD EPYC, AMD EPYC 9755, Intel Xeon, Intel Xeon 6975P-C).", "search for forms and paths on the learned potential PET-MAD, 22 runs (82 to 111 atoms): 2 to 1,547 s each on 8 vCPUs (AMD EPYC, Intel Xeon).", "r²SCAN single point, with a search for lower electronic states, in the DFT code, 15 runs (81 to 111 atoms): 311 to 1,025 s each on 8 vCPUs (AMD EPYC, AMD EPYC 9755, Intel Xeon).", "PBEsol stresses of the perfect crystal, for its lattice, in the DFT code (3 atoms): 20 s on 16 vCPUs (AMD EPYC).", "PBEsol single point, with a search for lower electronic states, in the DFT code, 7 runs (81 to 111 atoms): 178 to 354 s each on 8 vCPUs (AMD EPYC, AMD EPYC 9755, Intel Xeon).", "RPBE stresses of the perfect crystal, for its lattice, in the DFT code (3 atoms): 19 s on 16 vCPUs (AMD EPYC).", "RPBE single point, with a search for lower electronic states, in the DFT code, 7 runs (81 to 111 atoms): 181 to 384 s each on 8 vCPUs (AMD EPYC, AMD EPYC 9755, Intel Xeon).", "r²SCAN relaxation (82 atoms): 78 s on 8 vCPUs (AMD EPYC).", "rev-vdW-DF2 stresses of the perfect crystal, for its lattice, in the DFT code (3 atoms): 36 s on 16 vCPUs (Intel Xeon).", "rev-vdW-DF2 single point, with a search for lower electronic states, in the DFT code, 2 runs (81 to 82 atoms): 142 to 155 s each on 8 vCPUs (AMD EPYC).", "r²SCAN relaxation (433 atoms): 17 s on one H100.", "r²SCAN single point, with a search for lower electronic states, in the DFT code, 2 runs (432 to 433 atoms): 56 to 74 s each on one H100.", "PBEsol single point, with a search for lower electronic states, in the DFT code, 2 runs (432 to 433 atoms): 26 to 38 s each on one H100.", "RPBE single point, with a search for lower electronic states, in the DFT code, 2 runs (432 to 433 atoms): 25 to 40 s each on one H100.", "rev-vdW-DF2 single point, with a search for lower electronic states, in the DFT code, 2 runs (432 to 433 atoms): 31 to 55 s each on one H100."]}